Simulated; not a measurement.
{"material": "Fm-3m Co₂MnGe(110) on Cmc2₁ HfGeTe₄(010)", "family": "metals on semiconductors and insulators", "design": {"substrate": "HfGeTe4", "film": "Co2MnGe", "fit": 1}, "method": "One abrupt interface between two stoichiometric slabs in vacuum, at 0 K, with the film strained to the substrate. Indices are on the axes of each space group's standard setting. Each crystal was relaxed beforehand in r²SCAN+rVV10 in VASP. The learned potential PET-MAD ranked its faces and endings, and with D3 chose the arrangement, and but for magnetic metals and some other magnets set the film's thinning and inner displacements and each slab's far face, which DFT holds as they are. r²SCAN+rVV10 in our DFT code (PAW, 480 eV, dipole correction) relaxed up to 6 Å on each side of the interface, and the same atoms of each slab alone, for up to three pairs of endings. The values are those of the pair with the highest work of separation less the cost of its two cuts, which is the potential's less what the bare slabs gain in DFT. Band edges are those of the unstrained bulk crystals in HSE06, plus any spin–orbit shift from r²SCAN in VASP, lined up by the atoms' potentials in each slab's middle, and followed to the interface along any field there.", "check_against_measurements": {"summary": "The barriers were compared with published measurements on 249 pairs, whatever face was measured and with a pair's two barriers related by its measured gap, and were 0.45 eV off for electrons and 0.53 for holes (root mean square), with the largest misses on wide gaps. Their differences between two substrates under one metal beat predicting none, though for electrons only narrowly without the gaps of over 5 eV, but those between two metals on one substrate didn't: they were 0.44 eV off against 0.38, though 70% of those measured at 0.2 eV or more had the right sign. The works were compared with those of 62 pairs, mostly from liquid drops on ceramics or glass and then raised by 28% (the median by which the solid metals' calculated surface energies exceed their liquids' measured surface tensions), and were 0.76 J/m² too high on average, most of all on nitrides, SiC and diamond, and their differences were worse than predicting none (1.04 against 0.54 J/m²). The dipole is unchecked. Where two metals' barriers were calculated to differ by 0.65 eV or more, the measured difference was typically a third of that, so a ranking of metals is the calculation's, and may not hold in real contacts. The 25 electron barriers that were calculated at 0.6 eV or less, with 1.5 eV or more for holes, were 0.5 eV too low on average. About a fifth of the library was added after this comparison: most of its magnets, ordered alloys and semimetals, every crystal of over 24 atoms, and those with Pr, Nd or a noble gas. Eleven electron barriers with those metals, seven of them Cr's, were then 0.77 eV off, or 0.43 without Cr on BN, which was 2.2 eV too low. Three more were stopped unfinished.", "properties": {"electron barrier": {"bar": "missed, with an error in a change of substrate of 0.63 eV, against a bar of 0.40 and 1.31 for predicting no change", "least_change_taken_as_resolved": "0.65 eV"}, "hole barrier": {"bar": "missed, with an error in a change of substrate of 0.80 eV, against a bar of 0.40 and 1.71 for predicting no change", "least_change_taken_as_resolved": "0.8 eV"}}, "failed": {"a barrier's change between two metals on one substrate": "an error of 0.44 eV, against a bar of 0.40 and 0.38 for predicting no change", "work of separation": "an error in a change of 1.04 J/m², against a bar of 0.45 and 0.54 for predicting no change"}}, "known_limit": "Against measurements of liquid metals on crystals with a gap, this method's works of separation did worse than predicting no change. They are those of ideal, clean faces, and can be many times the measured ones, above all on diamond, SiC and nitrides. Our DFT code often warns that a k-mesh, which is shifted off Γ, lacks the crystal's symmetry. For 107 bulk crystals with that warning, the HSE06 gaps were within 0.1 eV of VASP's. Its effect on the slabs is untested.", "warnings": ["Spin–orbit coupling may close or invert HfGeTe₄'s gap, which these edges don't allow for, so they may be out by a few tenths of an eV.", "r²SCAN often makes a magnetic metal's moments too large, as it may Co₂MnGe's.", "Nothing tests how far the two crystals would react in time, or whether this interface could be grown. Other faces, endings or oxygen contents can give very different values."], "caution": "Some of these results are doubtful; see the notes after them.", "substrate": {"formula": "HfGeTe4", "space_group": "Cmc2_1", "lattice_lengths_A": [3.98, 16.195, 11.036], "face": "(010)", "cells_in_the_ending": 1, "outer_planes_before_relaxing": "Te, Te at 1.3 Å, Te at 1.6 Å, Hf at 2.2 Å", "on_the_relaxed_bare_face": "each element's outermost atom lies at a depth of 0.0 Å for Te, 2.1 Å for Hf and 3.3 Å for Ge", "hse06_gap_eV": 0.65, "r2scan_rvv10_gap_without_spin_orbit_coupling_eV": 0.48, "spin_orbit_coupling_included": true, "bare_ionisation_energy_eV": 4.66, "bare_electron_affinity_eV": 4.01}, "film": {"formula": "Co2MnGe", "space_group": "Fm-3m", "lattice_lengths_A": [5.669, 5.669, 5.669], "face": "(110)", "cells_in_the_ending": 1, "outer_planes_before_relaxing": "Co₂MnGe, Co₂MnGe at 2.0 Å", "on_the_relaxed_bare_face": "each element's outermost atom lies at a depth of 0.0 Å for Mn, 0.0 Å for Ge and 0.1 Å for Co", "note": "The lattice lengths are the unstrained crystal's, and the bare levels the strained film's.", "bare_work_function_eV": 4.7}, "fit": "2 cells of Co₂MnGe(110) on 1 of HfGeTe₄(010), with [1-10] along [100], in 43.9 Å² and 84 atoms; the film is strained by −0.7% and −2.7% in the plane and +1.9% along its normal", "values": {"electron_barrier_eV": 0.78, "hole_barrier_eV": -0.12, "work_of_separation_J_per_m2": 0.99, "shortest_distance_across_A": 2.5, "interface_dipole_eV": -0.09}, "standard_errors": {"electron_barrier_eV": 0.2, "hole_barrier_eV": 0.2, "interface_dipole_eV": 0.2}, "definitions": {"electron_barrier_eV": "The substrate's conduction edge less the Fermi level.", "hole_barrier_eV": "The Fermi level less the substrate's valence edge.", "work_of_separation_J_per_m2": "The energy to part the interface into two relaxed slabs, with the film still strained.", "shortest_distance_across_A": "The shortest distance between an atom of the substrate and one of the film.", "interface_dipole_eV": "How far joining raises the film's levels against the substrate's, from where a common vacuum level puts them.", "standard_errors": "Rough allowances for tied endings, a field in a slab, charge in r²SCAN's bands or a semimetal's gap on the k-mesh. They aren't statistical, and leave out the method's own error."}, "search": ["the learned potential PET-MAD, with D3's dispersion, relaxed 32 placings, and has a work of separation of 0.90 J/m² for this one", "HfGeTe₄ ends, before relaxing and in one cell of its face, in Te, Te at 1.3 Å, Te at 1.6 Å, Hf at 2.2 Å", "Co₂MnGe ends, before relaxing and in one cell of its face, in Co₂MnGe, Co₂MnGe at 2.0 Å", "the potential has no spin, and was given Ni in place of Co and Cr in place of Mn", "in the search, magnetic Co₂MnGe kept its bulk's structure throughout"], "other_endings": [], "bonding": "shortest distance across 2.50 Å (Co–Te, the film's atom first); contacts within 1.17 times their covalent radii and 0.7 Å of both atoms' shortest: Co–Te 4.6 per nm² at 2.50–2.53 Å, Mn–Te 4.6 per nm² at 2.76–2.77 Å", "magnetism": ["bulk Co₂MnGe is ferromagnetic, with 1.0 µB on Co and 3.2 µB on Mn and 5.0 µB for each formula unit, which came lowest from 10 collinear starts in VASP's r²SCAN before it was relaxed, by 159 meV for each magnetic atom; longer and non-collinear orders weren't tried, and the real crystal's may differ", "in our DFT code's spheres, which differ from VASP's, its magnetic atoms nearest the interface have 0.7 to 1.3 µB on Co and 3.4 to 3.6 µB on Mn, against 1.3 µB on Co and 3.5 µB on Mn at the bare face; inside the slab they have 1.0 µB on Co and 3.1 µB on Mn", "with spins started as in the bulk, the joined cell has 62.6 µB, and its parts 64.4"], "moments_of_the_structures_atoms_bohr_magnetons": [0.0, 0.0, 0.0, 0.0, 0.0, 0.0, 0.0, 0.0, 0.0, 0.0, -0.0, 0.0, 0.0, -0.0, -0.0, -0.0, -0.0, -0.0, -0.0, 0.0, -0.0, -0.0, -0.0, -0.0, -0.0, -0.0, -0.03, -0.01, 0.0, -0.01, -0.0, -0.0, 0.02, -0.01, -0.11, -0.02, 1.34, 1.34, 3.44, -0.08, 1.08, 1.07, 3.11, -0.04, 1.03, 1.05, 3.11, -0.04, 1.03, 1.05, 3.08, -0.04, 1.07, 1.07, 2.97, -0.04, 0.69, 1.29, 3.57, -0.08, 1.34, 1.34, 3.44, -0.07, 1.08, 1.07, 3.11, -0.04, 1.05, 1.03, 3.11, -0.04, 1.04, 1.05, 3.12, -0.04, 1.07, 1.05, 3.0, -0.04, 1.29, 0.79, 3.4, -0.07], "structure": {"cell_A": [[3.98, 0.0, 0.0], [0.0, 11.036, 0.0], [0.0, 0.0, 50.4]], "symbols": "Te Te Te Hf Te Ge Ge Te Hf Te Te Te Te Te Te Hf Te Ge Ge Te Hf Te Te Te Te Te Te Hf Te Ge Ge Te Hf Te Te Te Co Co Mn Ge Co Co Mn Ge Co Co Mn Ge Co Co Mn Ge Co Co Mn Ge Co Co Mn Ge Co Co Mn Ge Co Co Mn Ge Co Co Mn Ge Co Co Mn Ge Co Co Mn Ge Co Co Mn Ge", "substrate_atoms": 36, "positions_from_the_learned_potential_A": [[0.0, 10.69, 7.23], [0.0, 2.1, 8.47], [1.98, 8.02, 8.82], [1.99, 0.03, 9.36], [1.99, 4.68, 10.48], [3.98, 7.64, 10.58], [1.99, 2.11, 11.26], [3.98, 10.21, 11.36], [0.0, 5.53, 12.48], [0.0, 2.52, 13.01], [1.99, 7.59, 13.31], [1.99, 5.19, 14.65], [1.99, 10.71, 15.27], [1.99, 2.07, 16.6], [3.98, 8.04, 16.91], [3.98, 0.01, 17.43], [0.0, 4.68, 18.58], [1.99, 7.61, 18.65], [3.98, 2.09, 19.36], [1.99, 10.2, 19.43], [1.99, 5.53, 20.58], [1.99, 2.52, 21.1], [0.0, 7.59, 21.41], [3.98, 5.19, 22.75], [3.98, 10.71, 23.36], [3.98, 2.07, 24.7], [1.99, 8.04, 25.0], [1.99, 11.02, 25.51], [1.99, 4.7, 26.68], [0.0, 7.65, 26.81], [1.97, 2.1, 27.38], [0.0, 10.22, 27.52], [0.01, 5.53, 28.71], [3.96, 2.44, 29.15], [2.01, 7.57, 29.36], [1.94, 4.65, 30.93], [3.85, 8.82, 43.17], [3.85, 6.06, 43.17], [1.86, 7.44, 43.17], [1.86, 10.2, 43.17], [1.86, 6.06, 41.13], [1.86, 8.82, 41.13], [3.85, 10.2, 41.13], [3.85, 7.44, 41.13], [3.85, 8.82, 39.09], [3.85, 6.06, 39.09], [1.86, 7.44, 39.09], [1.86, 10.2, 39.09], [1.86, 6.06, 37.05], [1.86, 8.82, 37.05], [3.85, 10.2, 37.05], [3.85, 7.44, 37.05], [3.85, 8.82, 35.01], [3.85, 6.06, 35.01], [1.86, 7.44, 35.01], [1.86, 10.2, 35.01], [1.86, 6.06, 32.96], [1.86, 8.82, 32.96], [3.85, 10.2, 32.96], [3.85, 7.44, 32.96], [3.85, 3.3, 43.17], [3.85, 0.54, 43.17], [1.86, 1.92, 43.17], [1.86, 4.68, 43.17], [1.86, 0.54, 41.13], [1.86, 3.3, 41.13], [3.85, 4.68, 41.13], [3.85, 1.92, 41.13], [3.85, 3.3, 39.09], [3.85, 0.54, 39.09], [1.86, 1.92, 39.09], [1.86, 4.68, 39.09], [1.86, 0.54, 37.05], [1.86, 3.3, 37.05], [3.85, 4.68, 37.05], [3.85, 1.92, 37.05], [3.85, 3.3, 35.01], [3.85, 0.54, 35.01], [1.86, 1.92, 35.01], [1.86, 4.68, 35.01], [1.86, 0.54, 32.96], [1.86, 3.3, 32.96], [3.85, 4.68, 32.96], [3.85, 1.92, 32.96]], "relaxed_positions_A": [[0.0, 10.69, 7.23], [0.0, 2.1, 8.47], [1.98, 8.02, 8.82], [1.99, 0.03, 9.36], [1.99, 4.68, 10.48], [3.98, 7.64, 10.58], [1.99, 2.11, 11.26], [3.98, 10.21, 11.36], [0.0, 5.53, 12.48], [0.0, 2.52, 13.01], [1.99, 7.59, 13.31], [1.99, 5.19, 14.65], [1.99, 10.71, 15.27], [1.99, 2.07, 16.6], [3.98, 8.04, 16.91], [3.98, 0.01, 17.43], [0.0, 4.68, 18.58], [1.99, 7.61, 18.65], [3.98, 2.09, 19.36], [1.99, 10.2, 19.43], [1.99, 5.53, 20.58], [1.99, 2.52, 21.1], [0.0, 7.59, 21.41], [3.98, 5.19, 22.75], [3.98, 10.71, 23.36], [3.98, 2.07, 24.7], [1.99, 8.04, 25.0], [1.99, 11.03, 25.52], [1.98, 4.7, 26.77], [-0.0, 7.65, 26.82], [1.98, 2.09, 27.43], [-0.0, 10.23, 27.52], [-0.01, 5.5, 28.79], [3.97, 2.41, 29.2], [1.99, 7.6, 29.4], [1.96, 4.75, 30.96], [3.93, 8.84, 43.13], [3.93, 6.08, 43.13], [1.94, 7.46, 43.13], [1.94, 10.22, 43.13], [1.94, 6.08, 41.08], [1.94, 8.84, 41.08], [3.93, 10.22, 41.08], [3.93, 7.46, 41.08], [3.93, 8.84, 39.04], [3.93, 6.08, 39.04], [1.94, 7.46, 39.04], [1.94, 10.22, 39.04], [1.94, 6.08, 37.01], [1.94, 8.84, 37.02], [3.93, 10.22, 37.02], [3.93, 7.46, 37.01], [3.93, 8.85, 34.99], [3.93, 6.07, 34.99], [1.94, 7.48, 35.01], [1.94, 10.21, 34.95], [1.95, 6.11, 33.06], [1.95, 8.76, 32.96], [3.94, 10.22, 32.88], [3.94, 7.45, 32.97], [3.93, 3.32, 43.13], [3.93, 0.56, 43.13], [1.94, 1.94, 43.13], [1.94, 4.7, 43.13], [1.94, 0.56, 41.08], [1.94, 3.32, 41.08], [3.93, 4.7, 41.08], [3.93, 1.94, 41.08], [3.93, 3.32, 39.04], [3.93, 0.56, 39.04], [1.94, 1.94, 39.04], [1.94, 4.7, 39.04], [1.94, 0.56, 37.02], [1.94, 3.31, 37.01], [3.93, 4.7, 37.02], [3.93, 1.93, 37.01], [3.93, 3.32, 34.98], [3.93, 0.55, 34.99], [1.94, 1.92, 35.01], [1.94, 4.69, 34.99], [1.95, 0.63, 33.0], [1.95, 3.26, 33.01], [3.94, 4.7, 32.88], [3.94, 1.95, 32.93]], "largest_force_eV_per_A": 0.054}, "notes_on_the_results": {"warnings": ["The Fermi level has reached r²SCAN's own valence band, whose carriers hold it back, so the barriers are less sure. The edges are read just behind the relaxed atoms.", "A negative barrier's size isn't reliable, since the edges were corrected after the charge had settled, and the k-mesh misses the band's extremum. It means that there is little or no barrier, and that the other is about the gap."]}, "run_times": ["structure search with the learned potential PET-MAD and D3 (84 atoms): 167 s on 16 vCPUs (AMD EPYC).", "r²SCAN+rVV10 potentials and edges of a bulk crystal in our DFT code (12 atoms): 13 s on 16 vCPUs (Intel Xeon).", "HSE06 band edges of a bulk crystal in our DFT code (12 atoms): 47 s on 16 vCPUs (Intel Xeon).", "r²SCAN+rVV10 relaxation of a slab in our DFT code, 3 runs (36 to 84 atoms): 53 to 1,146 s each on 16 vCPUs (AMD EPYC, Intel Xeon).", "r²SCAN+rVV10 single point of a slab in our DFT code (84 atoms): 1,144 s on 60 vCPUs (Intel Xeon).", "r²SCAN+rVV10 single point of a slab in our DFT code, 2 runs (36 to 48 atoms): 54 to 156 s each on 16 vCPUs (AMD EPYC)."]}